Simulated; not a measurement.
{"formula": "RbY2Cu3S5", "space_group": "Cmcm", "property": "effective masses", "method": {"name": "r²SCAN without spin–orbit coupling or phonons, as the bare bands' conductivity masses, averaged over each edge's carriers at 300 K", "program": "The DFT code and BoltzTraP2 26.3.1", "known_error": "In our tests against HSE06 with spin–orbit coupling, r²SCAN's mean masses were 8% off for the electrons of 12 semiconductors and 13% off for the holes of nine, which were mostly too light."}, "notes": ["A carrier's mass is the harmonic mean over directions.", "The distance to the next band is the least at one k-point, among the states within 0.1 eV of the edge.", "Coordinates of k are in the reciprocal axes of the conventional cell.", "The remaining notes are on the crystal's structure and ground state.", "r²SCAN puts Cu's and Ag's filled d levels too high, so such a compound's gap is typically 0.6 to 1.1 eV too narrow, and can close."], "values": {"electron_mass_mₑ": 0.74, "electron_masses_by_direction_mₑ": {"along a": 0.32, "along c": 2.0, "along b": 2.0}, "electron_density_of_states_mass_mₑ": 0.99, "effective_density_of_conduction_states_at_300_K_per_cm3": 2.5e+19, "conduction_bottom_at": "zone-boundary point k = (0, 1, 0)", "distance_to_the_next_conduction_band_eV": 0.0, "hole_mass_mₑ": 1.6, "hole_masses_by_direction_mₑ": {"along c": 1.3, "along a": 1.4, "along b": 3.4}, "hole_density_of_states_mass_mₑ": 2.3, "effective_density_of_valence_states_at_300_K_per_cm3": 8.6e+19, "valence_top_at": "Γ", "distance_to_the_next_valence_band_eV": 0.0}, "structure": {"cell": {"a": 3.94, "b": 13.875, "c": 16.548}, "sites": [["Rb", "4c", 0, 0.0655, 0.25], ["Y", "8f", 0, 0.1928, 0.5931], ["Cu", "4c", 0, 0.3455, 0.25], ["Cu", "8f", 0, 0.418, 0.537], ["S", "4c", 0, 0.7632, 0.25], ["S", "8f", 0, 0.1659, 0.0687], ["S", "8f", 0, 0.4386, 0.1136]], "relaxed_in": "r²SCAN", "starting_structure": "a guess, made by putting other elements into another crystal's structure, and relaxing or resizing it with learned potentials"}, "ground_state": {"method": "r²SCAN", "program": "dft", "energy_above_hull_meV_per_atom": 6, "magnetic_order": "none"}, "run_times": {"this_property": ["r²SCAN single point with band energies, 6 runs (22 atoms, 24 k-points): from 19 s (bands at 48 k-points) to 85 s (bands at 320 k-points) on 16 vCPUs (Intel Xeon), summing to 5.0 min.", "BoltzTraP2, band interpolation and Boltzmann transport (22 atoms, 14 bands, 596 irreducible k-points): 30 s on 4 vCPUs (Intel Xeon).", "Together these used 81 vCPU-minutes."]}}